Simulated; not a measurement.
{"formula": "CsAuI4", "space_group": "C2/c", "property": "orbital make-up of the electronic states", "method": {"name": "r²SCAN+rVV10, with Löwdin's projections of the states", "program": "our DFT code", "known_error": "In our tests on 61 crystals, our DFT code and VASP agreed within 0.05 eV on a centre and 1 point on a share nine times in ten, but another choice of orbitals often changes a share by 10 to 60% of itself, and typically moves a centre by 0.1 eV, or by 0.3 for an early metal's d and 0.7 for a metal's p."}, "notes": ["Our DFT code projects the states on free atoms' orbitals, made orthogonal by Löwdin's method, and our own script averages over energy, so counts and shares are approximate.", "A shell's centre is the mean energy of the middle 80% of its filled states, over all its element's atoms, and its marks are the means around their 10% and 90% points. Its count includes its share of the bonds, so a formally empty shell has one too.", "Energies are from the valence-band top, and states are counted down to −12 eV, or −17 for Cs 5p and I 5p. A shell may have gaps between its marks, so its centre is a mean and needn't be a level. Weight in a distant band can pull a mark far out, and the centre too.", "The shares of the highest filled and the lowest empty state are means over any states that are degenerate with them. Those within 0.3 eV can differ, since a flatter band nearby can outweigh that state.", "The rest of the states lies in shells that aren't named, such as most elements' outer s, or in no orbital, as between the atoms. Most metals' empty p shells aren't projected on, so their neighbours' counts and shares take in part of that weight.", "The empty d shell of Cs isn't projected on, so the other atoms' shares take in part of that weight.", "These states are calculated without spin–orbit coupling, which would split Au 5d, Cs 5p and I 5p.", "The remaining notes are on the crystal's structure and ground state.", "In our tests on compounds of Rh, Ir, Pd, Pt or Au with oxygen or a halogen, the gap in r²SCAN+rVV10 was typically 30 to 50% narrower than HSE06's, which may itself be too wide.", "With spin–orbit coupling a gap in r²SCAN+rVV10 is usually too narrow, so it needn't be nearer the real one than the gap without."], "structure": {"cell": {"a": 13.878, "b": 6.704, "c": 11.193, "beta": 99.53}, "sites": [["Cs", "4e", 0, 0.2443, 0.25], ["Au", "4c", 0.25, 0.25, 0], ["I", "8f", 0.0596, 0.2526, 0.9241], ["I", "8f", 0.2287, 0.0485, 0.6512]], "relaxed_in": "r²SCAN+rVV10", "starting_structure": "a guess, made by putting other elements into another crystal's structure, and relaxing or resizing it with learned potentials"}, "values": {"filled_shells": {"Cs 5p": {"electrons_per_atom": 6.0, "centre_eV": -7.24, "lower_mark_eV": -7.3, "upper_mark_eV": -7.2}, "Au 5d": {"electrons_per_atom": 9.5, "centre_eV": -4.08, "lower_mark_eV": -5.1, "upper_mark_eV": -2.3}, "I 5p": {"electrons_per_atom": 5.3, "centre_eV": -1.41, "lower_mark_eV": -3.9, "upper_mark_eV": -0.3}}, "shares_within_0.3_eV_of_the_valence_band_top_percent": {"I 5p": 97, "Au 5d": 1, "the rest": 1}, "shares_within_0.3_eV_of_the_conduction_band_bottom_percent": {"I 5p": 76, "Au 5d": 20, "the rest": 3}, "shares_of_the_highest_filled_state_percent": {"I 5p": 98, "Au 5d": 1, "the rest": 1}, "shares_of_the_lowest_empty_state_percent": {"I 5p": 76, "Au 5d": 21, "the rest": 3}}, "ground_state": {"method": "r²SCAN+rVV10", "program": "our DFT code", "energy_above_hull_meV_per_atom": 18, "magnetic_order": "none"}, "notes_on_the_results": {"notes": ["The highest energy at which Cs 5p holds most of the states is −7.16 eV, and the next band begins 1.90 eV above that."]}, "run_times": {"this_property": ["Our DFT code, r²SCAN+rVV10 single point with density of states (12 atoms, 48 k-points, 405-point k-mesh for the density of states): 82 s on 16 vCPUs (Intel Xeon)."]}}